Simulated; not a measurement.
{"series": "Selective deposition: Al(iBu)₃ [triisobutylaluminium] on a layer of each inhibitor on bare W(110)", "what_changes": "the inhibitor", "about": "These values are gathered from the members' own records, and the series may have further members that aren't given here. A pair of members is compared in the methods that have both. The methods disagree on it if two put it in opposite orders, each by more than any stated margin, and it's otherwise too close to tell if one is within that margin. Signs are counted likewise. A percentage is null where the mean size is within the margin. Agreement between methods doesn't show that they're right.", "quantities": [{"quantity": "the whole precursor's adsorption energy on the full layer, in eV", "methods_and_checks": ["Plane-wave PAW DFT on slabs in the DFT code. Learned potentials proposed the structures, r²SCAN+rVV10 converged them, and any other method is a single point on those. Energies have no zero-point terms. Each member has the fastest of its searched reactions, by transition-state theory at 250 °C and 10 Pa, so the sort can change along the series. A product can fall back until its by-product leaves, or until a further step uses it up, which is assumed to take a second. An H atom that splits off an arriving molecule on a metal is assumed not to return. The layer is one packing in a small periodic cell, on an ideal slab, and a missing molecule repeats in every cell. A real layer has a range of gaps, and boundaries and dirt, and can spread aside to make room. A co-reactant can also change it, as by hydrolysing a silane's remaining ligands. So these numbers don't say whether a real film grows. No barrier in a layer has been checked against a measurement. Forty cases on layers were searched again, from another seed and with twice the effort. In r²SCAN+rVV10, 76 bound states moved by 0.06 eV on average (5% of the binding), and three were lower by 0.2 to 0.9 eV. 126 reactions' tops moved by 0.15 eV (13% of their mean distance from the gas's level): 12 were lower by 0.2 to 1.3 eV, and 14 higher by 0.2 to 1.0. So the fastest rate at 250 °C moved over a hundredfold on 17 of 75 faces. Both searches share their potentials and their rules for sites, and can miss the same path. These are calculated steps on ideal slabs, and no forecast of whether or where a film grows, even where the methods agree. A rule that we built on such steps called 22 of 50 published cases of selective deposition rightly (44%), where always saying “no selectivity” gets 25."], "members": [{"member": "BuSH [butanethiol]", "r²SCAN+rVV10": -0.54, "rev-vdW-DF2": -0.49, "optB88-vdW": -0.77}, {"member": "SiMe₃(NMe₂) [(dimethylamino)trimethylsilane]", "r²SCAN+rVV10": -0.84, "rev-vdW-DF2": -0.73, "optB88-vdW": -1.05}, {"member": "aniline", "r²SCAN+rVV10": -1.46, "rev-vdW-DF2": -1.18, "optB88-vdW": -1.54}], "agreement": {"margin": 0.1, "all methods": {"on_each_member's_sign": {"agree": 3, "disagree": 0}, "on_each_pair's_order": {"agree": 3, "disagree": 0}}, "rev-vdW-DF2 against r²SCAN+rVV10": {"on_each_member's_sign": {"agree": 3, "disagree": 0}, "on_each_pair's_order": {"agree": 3, "disagree": 0}, "mean_difference": 0.147, "mean_absolute_difference_as_percent_of_the_mean_size": 15.5, "mean_absolute_difference_in_changes_between_members_as_percent_of_their_mean_size": 25.0}, "optB88-vdW against r²SCAN+rVV10": {"on_each_member's_sign": {"agree": 3, "disagree": 0}, "on_each_pair's_order": {"agree": 3, "disagree": 0}, "mean_difference": -0.173, "mean_absolute_difference_as_percent_of_the_mean_size": 18.3, "mean_absolute_difference_in_changes_between_members_as_percent_of_their_mean_size": 16.3}}}, {"quantity": "the energy of the fastest reaction's top on the full layer, from the reactants, in eV", "methods_and_checks": ["Plane-wave PAW DFT on slabs in the DFT code. Learned potentials proposed the structures, r²SCAN+rVV10 converged them, and any other method is a single point on those. Energies have no zero-point terms. Each member has the fastest of its searched reactions, by transition-state theory at 250 °C and 10 Pa, so the sort can change along the series. A product can fall back until its by-product leaves, or until a further step uses it up, which is assumed to take a second. An H atom that splits off an arriving molecule on a metal is assumed not to return. The layer is one packing in a small periodic cell, on an ideal slab, and a missing molecule repeats in every cell. A real layer has a range of gaps, and boundaries and dirt, and can spread aside to make room. A co-reactant can also change it, as by hydrolysing a silane's remaining ligands. So these numbers don't say whether a real film grows. No barrier in a layer has been checked against a measurement. Forty cases on layers were searched again, from another seed and with twice the effort. In r²SCAN+rVV10, 76 bound states moved by 0.06 eV on average (5% of the binding), and three were lower by 0.2 to 0.9 eV. 126 reactions' tops moved by 0.15 eV (13% of their mean distance from the gas's level): 12 were lower by 0.2 to 1.3 eV, and 14 higher by 0.2 to 1.0. So the fastest rate at 250 °C moved over a hundredfold on 17 of 75 faces. Both searches share their potentials and their rules for sites, and can miss the same path. These are calculated steps on ideal slabs, and no forecast of whether or where a film grows, even where the methods agree. A rule that we built on such steps called 22 of 50 published cases of selective deposition rightly (44%), where always saying “no selectivity” gets 25."], "members": [{"member": "BuSH [butanethiol]", "note": "Al(iBu)₃ → C₁₂H₂₆Al* + H*, by C–H scission. Its top is a constrained structure, and no saddle.", "r²SCAN+rVV10": 4.27, "rev-vdW-DF2": 4.77, "optB88-vdW": 4.6}, {"member": "SiMe₃(NMe₂) [(dimethylamino)trimethylsilane]", "note": "Al(iBu)₃ → C₁₂H₂₆Al* + H*, by C–H scission. Somewhere on its path inhibitors have moved across the face, with no barrier calculated for that.", "r²SCAN+rVV10": 0.76, "rev-vdW-DF2": 0.88, "optB88-vdW": 0.57}, {"member": "aniline", "note": "[C₆H₅N]H* + Al(iBu)₃ → [C₆H₅N]Al(iBu)₂* + isobutane, where the inhibitor's group is in square brackets.", "r²SCAN+rVV10": -0.32, "rev-vdW-DF2": -0.08, "optB88-vdW": -0.38}], "agreement": {"margin": 0.1, "all methods": {"on_each_member's_sign": {"agree": 2, "disagree": 0, "too_close_to_tell": 1}, "on_each_pair's_order": {"agree": 3, "disagree": 0}}, "rev-vdW-DF2 against r²SCAN+rVV10": {"on_each_member's_sign": {"agree": 2, "disagree": 0, "too_close_to_tell": 1}, "on_each_pair's_order": {"agree": 3, "disagree": 0}, "mean_difference": 0.287, "mean_absolute_difference_as_percent_of_the_mean_size": 16.1, "mean_absolute_difference_in_changes_between_members_as_percent_of_their_mean_size": 8.3}, "optB88-vdW against r²SCAN+rVV10": {"on_each_member's_sign": {"agree": 3, "disagree": 0}, "on_each_pair's_order": {"agree": 3, "disagree": 0}, "mean_difference": 0.0267, "mean_absolute_difference_as_percent_of_the_mean_size": 10.8, "mean_absolute_difference_in_changes_between_members_as_percent_of_their_mean_size": 11.3}}}, {"quantity": "the whole precursor's adsorption energy on the layer with one molecule missing, in eV", "methods_and_checks": ["Plane-wave PAW DFT on slabs in the DFT code. Learned potentials proposed the structures, r²SCAN+rVV10 converged them, and any other method is a single point on those. Energies have no zero-point terms. Each member has the fastest of its searched reactions, by transition-state theory at 250 °C and 10 Pa, so the sort can change along the series. A product can fall back until its by-product leaves, or until a further step uses it up, which is assumed to take a second. An H atom that splits off an arriving molecule on a metal is assumed not to return. The layer is one packing in a small periodic cell, on an ideal slab, and a missing molecule repeats in every cell. A real layer has a range of gaps, and boundaries and dirt, and can spread aside to make room. A co-reactant can also change it, as by hydrolysing a silane's remaining ligands. So these numbers don't say whether a real film grows. No barrier in a layer has been checked against a measurement. Forty cases on layers were searched again, from another seed and with twice the effort. In r²SCAN+rVV10, 76 bound states moved by 0.06 eV on average (5% of the binding), and three were lower by 0.2 to 0.9 eV. 126 reactions' tops moved by 0.15 eV (13% of their mean distance from the gas's level): 12 were lower by 0.2 to 1.3 eV, and 14 higher by 0.2 to 1.0. So the fastest rate at 250 °C moved over a hundredfold on 17 of 75 faces. Both searches share their potentials and their rules for sites, and can miss the same path. These are calculated steps on ideal slabs, and no forecast of whether or where a film grows, even where the methods agree. A rule that we built on such steps called 22 of 50 published cases of selective deposition rightly (44%), where always saying “no selectivity” gets 25."], "members": [{"member": "BuSH [butanethiol]", "r²SCAN+rVV10": -0.72, "rev-vdW-DF2": -0.65, "optB88-vdW": -1.01}, {"member": "SiMe₃(NMe₂) [(dimethylamino)trimethylsilane]", "r²SCAN+rVV10": -2.02, "rev-vdW-DF2": -1.67, "optB88-vdW": -1.88}, {"member": "aniline", "r²SCAN+rVV10": -1.88, "rev-vdW-DF2": -1.56, "optB88-vdW": -1.82}], "agreement": {"margin": 0.1, "all methods": {"on_each_member's_sign": {"agree": 3, "disagree": 0}, "on_each_pair's_order": {"agree": 2, "disagree": 0, "too_close_to_tell": 1}}, "rev-vdW-DF2 against r²SCAN+rVV10": {"on_each_member's_sign": {"agree": 3, "disagree": 0}, "on_each_pair's_order": {"agree": 3, "disagree": 0}, "mean_difference": 0.247, "mean_absolute_difference_as_percent_of_the_mean_size": 16.0, "mean_absolute_difference_in_changes_between_members_as_percent_of_their_mean_size": 21.5}, "optB88-vdW against r²SCAN+rVV10": {"on_each_member's_sign": {"agree": 3, "disagree": 0}, "on_each_pair's_order": {"agree": 2, "disagree": 0, "too_close_to_tell": 1}, "mean_difference": -0.03, "mean_absolute_difference_as_percent_of_the_mean_size": 10.6, "mean_absolute_difference_in_changes_between_members_as_percent_of_their_mean_size": 33.1}}}, {"quantity": "the energy of the fastest reaction's top on the layer with one molecule missing, from the reactants, in eV", "methods_and_checks": ["Plane-wave PAW DFT on slabs in the DFT code. Learned potentials proposed the structures, r²SCAN+rVV10 converged them, and any other method is a single point on those. Energies have no zero-point terms. Each member has the fastest of its searched reactions, by transition-state theory at 250 °C and 10 Pa, so the sort can change along the series. A product can fall back until its by-product leaves, or until a further step uses it up, which is assumed to take a second. An H atom that splits off an arriving molecule on a metal is assumed not to return. The layer is one packing in a small periodic cell, on an ideal slab, and a missing molecule repeats in every cell. A real layer has a range of gaps, and boundaries and dirt, and can spread aside to make room. A co-reactant can also change it, as by hydrolysing a silane's remaining ligands. So these numbers don't say whether a real film grows. No barrier in a layer has been checked against a measurement. Forty cases on layers were searched again, from another seed and with twice the effort. In r²SCAN+rVV10, 76 bound states moved by 0.06 eV on average (5% of the binding), and three were lower by 0.2 to 0.9 eV. 126 reactions' tops moved by 0.15 eV (13% of their mean distance from the gas's level): 12 were lower by 0.2 to 1.3 eV, and 14 higher by 0.2 to 1.0. So the fastest rate at 250 °C moved over a hundredfold on 17 of 75 faces. Both searches share their potentials and their rules for sites, and can miss the same path. These are calculated steps on ideal slabs, and no forecast of whether or where a film grows, even where the methods agree. A rule that we built on such steps called 22 of 50 published cases of selective deposition rightly (44%), where always saying “no selectivity” gets 25."], "members": [{"member": "BuSH [butanethiol]", "note": "Al(iBu)₃ → C₁₂H₂₆Al* + H*, by C–H scission.", "r²SCAN+rVV10": 0.52, "rev-vdW-DF2": 0.67, "optB88-vdW": 0.26}, {"member": "SiMe₃(NMe₂) [(dimethylamino)trimethylsilane]", "note": "Al(iBu)₃ → Al(iBu)₂* + iBu*. Its top is a constrained structure, and no saddle.", "r²SCAN+rVV10": -2.03, "rev-vdW-DF2": -1.65, "optB88-vdW": -1.8}, {"member": "aniline", "note": "Al(iBu)₃ → Al(iBu)₂* + iBu*. Its top is a constrained structure, and no saddle.", "r²SCAN+rVV10": -1.29, "rev-vdW-DF2": -0.85, "optB88-vdW": -0.93}], "agreement": {"margin": 0.1, "all methods": {"on_each_member's_sign": {"agree": 3, "disagree": 0}, "on_each_pair's_order": {"agree": 3, "disagree": 0}}, "rev-vdW-DF2 against r²SCAN+rVV10": {"on_each_member's_sign": {"agree": 3, "disagree": 0}, "on_each_pair's_order": {"agree": 3, "disagree": 0}, "mean_difference": 0.323, "mean_absolute_difference_as_percent_of_the_mean_size": 25.3, "mean_absolute_difference_in_changes_between_members_as_percent_of_their_mean_size": 11.4}, "optB88-vdW against r²SCAN+rVV10": {"on_each_member's_sign": {"agree": 3, "disagree": 0}, "on_each_pair's_order": {"agree": 3, "disagree": 0}, "mean_difference": 0.11, "mean_absolute_difference_as_percent_of_the_mean_size": 22.1, "mean_absolute_difference_in_changes_between_members_as_percent_of_their_mean_size": 24.3}}}]}